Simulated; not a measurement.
{"series": "Adsorption of the compounds MCl3 on Si(100)-(2×1), with one OH and one H on each dimer, and every OH on the same side of the row", "what_changes": "the central atom M", "about": "These values are gathered from the members' own records, and the series may have further members that aren't given here. A pair of members is compared in the methods that have both. The methods disagree on it if two put it in opposite orders, each by more than any stated margin, and it's otherwise too close to tell if one is within that margin. Signs are counted likewise. A percentage is null where the mean size is within the margin. Agreement between methods doesn't show that they're right.", "quantities": [{"quantity": "adsorption energy, in eV", "methods_and_checks": ["Plane-wave PAW DFT, with one adsorbate in a periodic slab's cell. A learned potential proposed the poses, r²SCAN+rVV10 relaxed the best, and the other functionals took its lowest structure, which they relaxed again on metals and left as it was elsewhere, so another form may be lower in them. Each value is for the lowest structure found in which the adsorbate stays whole, counted from the clean slab and the free adsorbate, and is negative for binding. A member that reacted in every start, or in effect in its lowest structure, is missing. Reactions weren't searched for and no barrier was calculated, so a member with no remark on a lower product may be only metastable too. Members can also differ in their cell, as each one's coverage shows, and unlike surfaces in their slab's thickness and in how fully they're ended."], "members": [{"member": "BCl3", "note": "0.8 per nm²; B bonded to the surface's O at 1.52 Å, hydrogen-bonded; counted from a metastable form of the clean slab; the search also met a lower product of a reaction, at -1.30 eV in r²SCAN+rVV10; its class is unchecked against measurements", "r²SCAN+rVV10": -1.06, "rev-vdW-DF2": -1.0, "RPBE-D3": -0.78, "HSE06-D3": -1.14, "ωB97M-V": -1.2}, {"member": "AlCl3", "note": "0.8 per nm²; Al bonded to the surface's O at 1.84 Å, hydrogen-bonded; counted from a metastable form of the clean slab; counted from the monomer, though its vapour can be largely dimers; its class is unchecked against measurements", "r²SCAN+rVV10": -2.0, "rev-vdW-DF2": -1.84, "RPBE-D3": -1.67, "HSE06-D3": -2.07, "ωB97M-V": -2.06}, {"member": "PCl3", "note": "0.8 per nm²; hydrogen-bonded; counted from a metastable form of the clean slab; the search also met a lower product of a reaction, at -1.16 eV in r²SCAN+rVV10; its class is unchecked against measurements", "r²SCAN+rVV10": -0.45, "rev-vdW-DF2": -0.44, "RPBE-D3": -0.4, "HSE06-D3": -0.55, "ωB97M-V": -0.5}, {"member": "GaCl3", "note": "0.8 per nm²; Ga bonded to the surface's O at 1.95 Å, hydrogen-bonded; counted from a metastable form of the clean slab; counted from the monomer, though its vapour can be largely dimers; its class is unchecked against measurements", "r²SCAN+rVV10": -1.54, "rev-vdW-DF2": -1.36, "RPBE-D3": -1.19, "HSE06-D3": -1.59, "ωB97M-V": -1.59}, {"member": "InCl3", "note": "0.8 per nm²; In bonded to the surface's O at 2.17 Å, hydrogen-bonded; counted from a metastable form of the clean slab; counted from the monomer, though its vapour can be largely dimers; its class is unchecked against measurements", "r²SCAN+rVV10": -1.49, "rev-vdW-DF2": -1.31, "RPBE-D3": -1.15, "HSE06-D3": -1.55, "ωB97M-V": -1.54}], "agreement": {"margin": 0.05, "all methods": {"on_each_member's_sign": {"agree": 5, "disagree": 0}, "on_each_pair's_order": {"agree": 9, "disagree": 0, "too_close_to_tell": 1}}, "rev-vdW-DF2 against r²SCAN+rVV10": {"on_each_member's_sign": {"agree": 5, "disagree": 0}, "on_each_pair's_order": {"agree": 9, "disagree": 0, "too_close_to_tell": 1}, "mean_difference": 0.118, "mean_absolute_difference_as_percent_of_the_mean_size": 9.0, "mean_absolute_difference_in_changes_between_members_as_percent_of_their_mean_size": 12.8}, "RPBE-D3 against r²SCAN+rVV10": {"on_each_member's_sign": {"agree": 5, "disagree": 0}, "on_each_pair's_order": {"agree": 9, "disagree": 0, "too_close_to_tell": 1}, "mean_difference": 0.27, "mean_absolute_difference_as_percent_of_the_mean_size": 20.6, "mean_absolute_difference_in_changes_between_members_as_percent_of_their_mean_size": 18.4}, "HSE06-D3 against r²SCAN+rVV10": {"on_each_member's_sign": {"agree": 5, "disagree": 0}, "on_each_pair's_order": {"agree": 9, "disagree": 0, "too_close_to_tell": 1}, "mean_difference": -0.072, "mean_absolute_difference_as_percent_of_the_mean_size": 5.5, "mean_absolute_difference_in_changes_between_members_as_percent_of_their_mean_size": 3.4}, "ωB97M-V against r²SCAN+rVV10": {"on_each_member's_sign": {"agree": 5, "disagree": 0}, "on_each_pair's_order": {"agree": 9, "disagree": 0, "too_close_to_tell": 1}, "mean_difference": -0.07, "mean_absolute_difference_as_percent_of_the_mean_size": 5.4, "mean_absolute_difference_in_changes_between_members_as_percent_of_their_mean_size": 5.3}}}]}